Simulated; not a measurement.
{"formula": "La4Pd2Ga5", "space_group": "P2/m", "property": "Bader charges", "method": {"name": "r²SCAN, with Bader's analysis of the density", "program": "our DFT code", "known_error": "In our tests on over 100 crystals, our DFT code's and VASP's mean charges of an element differed by 0.01 e in the median, and by about 0.3 e at most, in perchlorates, where our DFT code's match a calculation with all the electrons."}, "notes": ["Sites are numbered by element in the order of the structure's list, and are given only where an element's atoms differ by 0.05 e or more.", "A Bader charge is not an oxidation state: in a salt it's usually smaller, and in an alloy it also counts how the atoms share the space.", "Our own script averages the atoms' charges, and gives any maximum of the density on a bond between two like atoms of a non-metal or metalloid to those atoms.", "Electrons between the atoms, as in an electride, count as an atom's unless the density has a maximum there."], "values": {"mean_charges_e": {"La": 1.36, "Pd": -1.08, "Ga": -0.66}, "charges_of_unlike_sites_e": {"Ga1": -0.59, "Ga2": -0.69, "Ga3": -0.66}, "mean_basin_volumes_Å3": {"La": 23.3, "Pd": 23.6, "Ga": 25.0}}, "structure": {"cell": {"a": 7.211, "b": 3.951, "c": 9.332, "beta": 93.52}, "sites": [["La", "2m", 0.2407, 0, 0.5642], ["La", "2m", 0.3224, 0, 0.1235], ["Pd", "2n", 0.4299, 0.5, 0.356], ["Ga", "1b", 0, 0.5, 0], ["Ga", "2n", 0.0549, 0.5, 0.2959], ["Ga", "2n", 0.2932, 0.5, 0.8387]], "relaxed_in": "r²SCAN", "starting_structure": "a guess, made by putting other elements into a known structure and scaling its cell"}, "ground_state": {"method": "r²SCAN", "program": "our DFT code", "energy_above_hull_meV_per_atom": 177, "magnetic_order": "none"}, "run_times": {"this_property": ["Our DFT code, r²SCAN single point with Bader charges (11 atoms, 320 k-points): 20 s on 16 vCPUs (AMD EPYC)."]}}